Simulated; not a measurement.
{"material": "Pmn2₁ Cu₂HgSiSe₄(010) on Fm-3m CeO₂(111)", "family": "junctions of semiconductors and insulators", "design": {"substrate": "CeO2", "film": "Cu2HgSiSe4", "fit": 1}, "method": "One abrupt interface between two stoichiometric slabs in vacuum, at 0 K, with the film strained to the substrate. Indices are on the axes of each space group's standard setting. Each crystal was relaxed beforehand in r²SCAN+rVV10 in VASP. The learned potential PET-MAD ranked its faces and endings, and with D3 chose the arrangement, and but for magnetic metals and some other magnets set the film's thinning and inner displacements and each slab's far face, which DFT holds as they are. r²SCAN+rVV10 in our DFT code (PAW, 480 eV, dipole correction) relaxed up to 6 Å on each side of the interface, and the same atoms of each slab alone, for up to three pairs of endings. The values are those of the pair with the highest work of separation less the cost of its two cuts, which is the potential's less what the bare slabs gain in DFT. Band edges are those of the unstrained bulk crystals in HSE06, plus any spin–orbit shift from r²SCAN in VASP, lined up by the atoms' potentials in each slab's middle, and followed to the interface along any field there.", "check_against_measurements": {"summary": "The valence offsets were compared with published measurements on 103 pairs, whatever face was measured, and the conduction offsets on 40, many of them derived from measured gaps. They were 0.91 and 0.93 eV off (root mean square). Half of the valence offsets were within 0.38 eV, but 19 missed by over 1 eV, and the worst by 3.9 eV. Sorted afterwards, those with a face that is said to be made neutral by a partly filled plane, or with a warning of a field, did no better than predicting no change, and those with a gap of over 6 eV were about 1.2 eV off. The work and the dipole are unchecked. About a fifth of the library was added after this comparison: most of its magnets, ordered alloys and semimetals, every crystal of over 24 atoms, and those with Pr, Nd or a noble gas.", "properties": {"valence offset": {"bar": "missed, with a mean error in a change of 0.92 eV, against a bar of 0.35 and 1.76 for predicting no change", "least_change_taken_as_resolved": "0.95 eV"}, "conduction offset": {"bar": "missed, with a mean error in a change of 0.70 eV, against a bar of 0.35 and 1.42 for predicting no change", "least_change_taken_as_resolved": "0.95 eV"}}}, "warnings": ["Spin–orbit coupling may close or invert Cu₂HgSiSe₄'s gap, which these edges don't allow for, so they may be out by a few tenths of an eV.", "Nothing tests how far the two crystals would react in time, or whether this interface could be grown. Other faces, endings or oxygen contents can give very different values."], "substrate": {"formula": "CeO2", "space_group": "Fm-3m", "lattice_lengths_A": [5.422, 5.422, 5.422], "face": "(111)", "cells_in_the_ending": 1, "outer_planes_before_relaxing": "O, Ce at 0.8 Å, O at 1.6 Å", "on_the_relaxed_bare_face": "each element's outermost atom lies at a depth of 0.0 Å for O and 0.8 Å for Ce", "hse06_gap_eV": 3.48, "r2scan_rvv10_gap_without_spin_orbit_coupling_eV": 2.23, "spin_orbit_coupling_included": true, "bare_ionisation_energy_eV": 7.22, "bare_electron_affinity_eV": 3.74}, "film": {"formula": "Cu2HgSiSe4", "space_group": "Pmn2_1", "lattice_lengths_A": [8.003, 6.772, 6.574], "face": "(010)", "cells_in_the_ending": 1, "outer_planes_before_relaxing": "Cu₂Se₂, SiSe at 1.0 Å, HgSe at 1.3 Å", "on_the_relaxed_bare_face": "each element's outermost atom lies at a depth of 0.0 Å for Se, 0.9 Å for Cu, 1.2 Å for Si and 1.4 Å for Hg", "note": "The lattice lengths are the unstrained crystal's, and the bare levels the strained film's.", "hse06_gap_eV": 1.04, "r2scan_rvv10_gap_without_spin_orbit_coupling_eV": 0.31, "spin_orbit_coupling_included": true, "bare_ionisation_energy_eV": 5.54, "bare_electron_affinity_eV": 4.5}, "fit": "1 cell of Cu₂HgSiSe₄(010) on 4 of CeO₂(111), with [001] along [1-21], in 50.9 Å² and 136 atoms; the film is strained by +1.0% and −4.2% in the plane and +2.0% along its normal", "values": {"valence_offset_eV": 2.01, "conduction_offset_eV": -0.42, "work_of_separation_J_per_m2": 0.68, "shortest_distance_across_A": 1.93, "interface_dipole_eV": 0.33, "alignment": "straddling (type I), with the lower conduction edge in Cu₂HgSiSe₄ and the higher valence edge in Cu₂HgSiSe₄"}, "standard_errors": {}, "definitions": {"valence_offset_eV": "The film's valence edge less the substrate's.", "conduction_offset_eV": "The film's conduction edge less the substrate's.", "work_of_separation_J_per_m2": "The energy to part the interface into two relaxed slabs, with the film still strained.", "shortest_distance_across_A": "The shortest distance between an atom of the substrate and one of the film.", "interface_dipole_eV": "How far joining raises the film's levels against the substrate's, from where a common vacuum level puts them."}, "search": ["the learned potential PET-MAD, with D3's dispersion, relaxed 32 placings, and has a work of separation of 0.76 J/m² for this one", "CeO₂ ends, before relaxing and in one cell of its face, in O, Ce at 0.8 Å, O at 1.6 Å", "Cu₂HgSiSe₄ ends, before relaxing and in one cell of its face, in Cu₂Se₂, SiSe at 1.0 Å, HgSe at 1.3 Å"], "other_endings": [], "bonding": "shortest distance across 1.93 Å (Cu–O, the film's atom first); contacts within 1.17 times their covalent radii and 0.7 Å of both atoms' shortest: Cu–O 3.9 per nm² at 1.93 Å, Se–Ce 5.9 per nm² at 3.11–3.78 Å", "structure": {"cell_A": [[0.0, 6.641, 0.0], [-7.668, 0.0, 0.0], [0.0, 0.0, 60.48]], "symbols": "O Ce O O Ce O O Ce O O Ce O O Ce O O Ce O O Ce O O Ce O O Ce O O Ce O O Ce O O Ce O O Ce O O Ce O O Ce O O Ce O O Ce O O Ce O O Ce O O Ce O O Ce O O Ce O O Ce O O Ce O Se Se Cu Cu Se Si Hg Se Se Hg Si Se Cu Cu Se Se Se Se Cu Cu Se Si Hg Se Se Hg Si Se Cu Cu Se Se Se Se Cu Cu Se Si Hg Se Se Hg Si Se Cu Cu Se Se Se Se Cu Cu Se Si Hg Se Se Hg Si Se Cu Cu Se Se", "substrate_atoms": 72, "positions_from_the_learned_potential_A": [[-3.83, 0.0, 7.86], [-1.92, 1.11, 8.62], [-3.83, 2.21, 9.41], [-1.92, 1.11, 10.94], [-3.84, 2.22, 11.73], [-3.83, 6.64, 12.51], [-3.83, 2.21, 14.07], [-3.83, 0.0, 14.85], [-1.92, 1.11, 15.63], [-3.83, 0.0, 17.2], [-1.92, 1.11, 17.98], [-3.83, 2.21, 18.76], [-1.92, 1.11, 20.33], [-3.83, 2.21, 21.11], [-3.83, 6.64, 21.88], [-3.84, 2.17, 23.49], [-3.83, 6.61, 24.23], [-1.87, 1.02, 25.13], [-5.75, 3.32, 7.86], [-3.83, 4.43, 8.62], [-5.75, 5.54, 9.41], [-3.83, 4.43, 10.94], [-5.75, 5.54, 11.73], [-5.75, 3.32, 12.51], [-5.75, 5.53, 14.07], [-5.75, 3.32, 14.85], [-3.83, 4.43, 15.63], [-5.75, 3.32, 17.2], [-3.83, 4.43, 17.98], [-5.75, 5.53, 18.76], [-3.83, 4.42, 20.32], [-5.75, 5.54, 21.09], [-5.74, 3.32, 21.91], [-5.75, 5.56, 23.41], [-5.76, 3.36, 24.21], [-3.83, 4.48, 24.9], [-7.66, 0.0, 7.86], [-5.75, 1.11, 8.62], [-7.67, 2.21, 9.41], [-5.75, 1.11, 10.94], [-0.0, 2.22, 11.73], [-7.67, 6.64, 12.51], [0.0, 2.21, 14.07], [-0.0, 0.0, 14.85], [-5.75, 1.11, 15.63], [-0.0, 0.0, 17.2], [-5.75, 1.11, 17.98], [0.0, 2.21, 18.76], [-5.75, 1.11, 20.33], [-0.0, 2.21, 21.11], [-0.0, 6.64, 21.87], [-7.67, 2.19, 23.44], [-7.67, 6.61, 24.19], [-5.81, 1.02, 25.13], [-1.91, 3.32, 7.86], [-7.67, 4.43, 8.62], [-1.92, 5.54, 9.41], [-7.67, 4.43, 10.94], [-1.92, 5.54, 11.73], [-1.92, 3.32, 12.51], [-1.92, 5.53, 14.07], [-1.92, 3.32, 14.85], [0.0, 4.43, 15.63], [-1.92, 3.32, 17.2], [0.0, 4.43, 17.98], [-1.92, 5.53, 18.76], [-7.67, 4.42, 20.33], [-1.92, 5.54, 21.09], [-1.93, 3.32, 21.92], [-1.91, 5.56, 23.4], [-1.91, 3.37, 24.22], [-0.01, 4.45, 24.92], [-1.77, 0.23, 52.62], [-5.91, 0.23, 52.62], [-1.85, 4.75, 51.68], [-5.84, 4.75, 51.69], [-0.01, 3.34, 51.9], [-0.0, 1.07, 51.46], [-3.83, 1.02, 51.18], [-3.84, 3.74, 51.04], [-0.0, 0.52, 49.21], [-0.01, 4.47, 49.34], [-3.84, 4.44, 48.88], [-3.84, 0.09, 48.7], [-1.9, 1.2, 47.91], [-5.78, 1.19, 47.9], [-2.08, 3.58, 47.76], [-5.61, 3.58, 47.76], [-1.77, 0.26, 45.68], [-5.91, 0.25, 45.68], [-1.95, 4.52, 45.53], [-5.73, 4.52, 45.53], [-0.01, 3.41, 44.7], [-0.0, 1.12, 44.51], [-3.84, 1.19, 44.27], [-3.84, 3.84, 44.24], [-0.01, 0.52, 42.29], [-0.01, 4.51, 42.27], [-3.84, 4.44, 42.02], [-3.84, 0.09, 41.84], [-1.9, 1.2, 41.0], [-5.78, 1.19, 41.0], [-2.08, 3.58, 40.85], [-5.61, 3.58, 40.85], [-1.77, 0.26, 38.77], [-5.91, 0.25, 38.77], [-1.95, 4.52, 38.62], [-5.73, 4.52, 38.63], [-0.01, 3.41, 37.79], [-0.0, 1.12, 37.6], [-3.84, 1.19, 37.36], [-3.84, 3.84, 37.33], [-0.01, 0.52, 35.39], [-0.01, 4.51, 35.36], [-3.84, 4.44, 35.11], [-3.84, 0.09, 34.93], [-1.9, 1.2, 34.09], [-5.78, 1.19, 34.09], [-2.08, 3.58, 33.94], [-5.61, 3.58, 33.95], [-1.77, 0.26, 31.86], [-5.91, 0.25, 31.86], [-1.96, 4.54, 31.74], [-5.71, 4.53, 31.74], [-0.01, 3.37, 31.02], [-0.01, 1.11, 30.69], [-3.84, 1.2, 30.38], [-3.84, 3.84, 30.49], [-0.0, 0.51, 28.46], [-0.0, 4.57, 28.65], [-3.84, 4.38, 28.25], [-3.84, 0.03, 28.0], [-1.89, 1.04, 27.05], [-5.79, 1.05, 27.05], [-2.0, 3.47, 27.35], [-5.67, 3.47, 27.34]], "relaxed_positions_A": [[-3.83, 0.0, 7.86], [-1.92, 1.11, 8.62], [-3.83, 2.21, 9.41], [-1.92, 1.11, 10.94], [-3.84, 2.22, 11.73], [-3.83, 6.64, 12.51], [-3.83, 2.21, 14.07], [-3.83, 0.0, 14.85], [-1.92, 1.11, 15.63], [-3.83, 0.0, 17.2], [-1.92, 1.11, 17.98], [-3.83, 2.21, 18.76], [-1.92, 1.11, 20.33], [-3.83, 2.21, 21.12], [-3.83, 6.64, 21.9], [-3.83, 2.16, 23.48], [-3.83, 6.61, 24.23], [-1.88, 1.04, 25.11], [-5.75, 3.32, 7.86], [-3.83, 4.43, 8.62], [-5.75, 5.54, 9.41], [-3.83, 4.43, 10.94], [-5.75, 5.54, 11.73], [-5.75, 3.32, 12.51], [-5.75, 5.53, 14.07], [-5.75, 3.32, 14.85], [-3.83, 4.43, 15.63], [-5.75, 3.32, 17.2], [-3.83, 4.43, 17.98], [-5.75, 5.53, 18.76], [-3.83, 4.42, 20.33], [-5.75, 5.54, 21.1], [-5.74, 3.32, 21.92], [-5.76, 5.57, 23.42], [-5.76, 3.35, 24.23], [-3.84, 4.46, 24.86], [-7.66, 0.0, 7.86], [-5.75, 1.11, 8.62], [-7.67, 2.21, 9.41], [-5.75, 1.11, 10.94], [-0.0, 2.22, 11.73], [-7.67, 6.64, 12.51], [0.0, 2.21, 14.07], [0.0, 0.0, 14.85], [-5.75, 1.11, 15.63], [0.0, 0.0, 17.2], [-5.75, 1.11, 17.98], [0.0, 2.21, 18.76], [-5.75, 1.11, 20.33], [-0.0, 2.21, 21.12], [-0.0, 6.64, 21.88], [-7.67, 2.18, 23.45], [-7.67, 6.62, 24.21], [-5.79, 1.04, 25.11], [-1.91, 3.32, 7.86], [-7.67, 4.43, 8.62], [-1.92, 5.54, 9.41], [-7.67, 4.43, 10.94], [-1.92, 5.54, 11.73], [-1.92, 3.32, 12.51], [-1.92, 5.53, 14.07], [-1.92, 3.32, 14.85], [0.0, 4.43, 15.63], [-1.92, 3.32, 17.2], [0.0, 4.43, 17.98], [-1.92, 5.53, 18.76], [-7.67, 4.42, 20.33], [-1.92, 5.54, 21.1], [-1.93, 3.32, 21.92], [-1.91, 5.57, 23.42], [-1.91, 3.35, 24.23], [-0.0, 4.43, 24.91], [-1.76, 0.23, 52.63], [-5.91, 0.24, 52.63], [-1.84, 4.75, 51.7], [-5.84, 4.75, 51.7], [-0.01, 3.34, 51.91], [-0.0, 1.07, 51.47], [-3.83, 1.03, 51.19], [-3.84, 3.74, 51.05], [-0.0, 0.53, 49.23], [-0.01, 4.48, 49.35], [-3.84, 4.44, 48.89], [-3.84, 0.09, 48.71], [-1.89, 1.2, 47.92], [-5.78, 1.2, 47.92], [-2.07, 3.58, 47.77], [-5.61, 3.58, 47.78], [-1.77, 0.26, 45.69], [-5.91, 0.26, 45.69], [-1.95, 4.52, 45.54], [-5.73, 4.52, 45.55], [-0.01, 3.41, 44.71], [-0.0, 1.12, 44.52], [-3.84, 1.19, 44.28], [-3.84, 3.85, 44.25], [-0.0, 0.52, 42.31], [-0.01, 4.51, 42.28], [-3.84, 4.45, 42.03], [-3.84, 0.1, 41.85], [-1.89, 1.2, 41.01], [-5.78, 1.2, 41.01], [-2.07, 3.58, 40.86], [-5.61, 3.58, 40.87], [-1.77, 0.26, 38.78], [-5.91, 0.26, 38.78], [-1.95, 4.52, 38.64], [-5.73, 4.52, 38.64], [-0.01, 3.41, 37.8], [-0.0, 1.12, 37.62], [-3.84, 1.19, 37.37], [-3.84, 3.85, 37.34], [-0.0, 0.52, 35.4], [-0.01, 4.51, 35.37], [-3.84, 4.45, 35.12], [-3.84, 0.1, 34.95], [-1.89, 1.2, 34.1], [-5.78, 1.2, 34.1], [-2.07, 3.58, 33.95], [-5.61, 3.58, 33.96], [-1.77, 0.26, 31.88], [-5.91, 0.26, 31.88], [-1.95, 4.54, 31.75], [-5.72, 4.54, 31.75], [-0.0, 3.39, 31.02], [-0.0, 1.12, 30.69], [-3.84, 1.19, 30.43], [-3.84, 3.84, 30.51], [-0.0, 0.52, 28.44], [-0.0, 4.58, 28.68], [-3.84, 4.4, 28.29], [-3.84, 0.05, 28.01], [-1.9, 1.1, 27.05], [-5.78, 1.1, 27.05], [-2.01, 3.52, 27.33], [-5.67, 3.52, 27.33]], "largest_force_eV_per_A": 0.055}, "run_times": ["structure search with the learned potential PET-MAD and D3 (136 atoms): 313 s on 16 vCPUs (AMD EPYC).", "r²SCAN+rVV10 potentials and edges of a bulk crystal in our DFT code (3 atoms): 14 s on 16 vCPUs (AMD EPYC).", "HSE06 band edges of a bulk crystal in our DFT code (3 atoms): 74 s on 16 vCPUs (AMD EPYC).", "r²SCAN+rVV10 potentials and edges of a bulk crystal in our DFT code (16 atoms): 11 s on 16 vCPUs (AMD EPYC).", "HSE06 band edges of a bulk crystal in our DFT code (16 atoms): 12 s on 16 vCPUs (AMD EPYC).", "r²SCAN+rVV10 relaxation of a slab in our DFT code, 2 runs (72 to 136 atoms): 285 to 16,499 s each on 16 vCPUs (AMD EPYC, Intel Xeon).", "r²SCAN+rVV10 single point of a slab in our DFT code, 2 runs (72 to 136 atoms): 209 to 6,978 s each on 16 vCPUs (AMD EPYC, Intel Xeon).", "r²SCAN+rVV10 relaxation of a slab in our DFT code (64 atoms): 164 s on 16 vCPUs (Intel Xeon).", "r²SCAN+rVV10 single point of a slab in our DFT code (64 atoms): 175 s on 16 vCPUs (Intel Xeon)."]}